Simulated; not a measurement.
{"property": "local vibrational modes of a defect", "host": "silicon", "formula": "Si", "defect": "Sb on a site of Si paired with an interstitial N", "symbol": "Sb_Si–N_i", "charge": "0", "space_group_of_the_host": "Fd-3m", "series": ["Local modes of an interstitial N paired with another defect, in silicon", "Local modes of Sb_Si–N_i in silicon, by charge", "Local modes of Sb_Si–N_i(0) across hosts"], "method": "Every value is calculated by DFT, and not measured, in the plane-wave PAW program VASP 6.6.1, and is in the meta-GGA r²SCAN unless it's under another method's name. The cell has 216 sites, on the lattice of r²SCAN in our DFT code, with one mean-value k-point, a cutoff of 500 eV and the PAW files N_GW_new, Sb_GW and Si. Each run began with a rough one in PBEsol. The form and spin that it starts from were the lowest at this charge in HSE06, in a search of many sites, shapes and spins in our DFT code, on an earlier build, in which this charge is stable for some Fermi levels. That leaves out states whose carrier spreads into the host's bands. Such a search misses a lower form in about 4% of cases. r²SCAN relaxed that start, and moved the light atom (N#1) by ±0.02 Å along three axes. The other force constants began as the perfect supercell's in r²SCAN, with guessed springs for new bonds. Those that a local mode needs were then calculated, by further moves along it, until at least 95% of it lay along calculated moves. That analysis is by our own code. To compare methods, r²SCAN, the screened hybrid HSE06 and the GGAs PBEsol and RPBE were each set to relax the defect in a cell of 64 sites with one k-point, and to move it there along the highest of those modes, up to three (only the highest of a degenerate set), allowing for a small change in their shape. All keep that one lattice. Each method's own would change its values. There is no dispersion term, spin–orbit coupling, temperature or zero-point expansion of the lattice.", "lab_check": "For modes of heavier atoms, r²SCAN passed a check against 45 measured lines in semiconductors, with none in an oxide. It found no mode for one. Its harmonic values of the rest were 2.0% off on average and 9% at worst, and its changes between defects in one host were 8% off, with the right sign in 269 of the 270 that were over 3%. HSE06 was about 2% off, and PBEsol and RPBE 3 to 4% too low. Over both H and heavier atoms, 45 isotope shifts were 4.6% off. Most of the measured lines were read in abstracts, reviews and tables, and no mode in a gap of the host's bands was among them.", "known_error": "In four defects in silicon, a 2×2×2 k-mesh changed the local modes in this cell by at most 1.3%. But it changed the two of H beside Pt by 6% and 25%, and H beside Ag didn't converge on it, so a defect with a deep level and a soft bond can be much further off. Harder PAW files at 950 eV changed 115 defects' modes by 0.5% on average and 7% at most. Moving every atom changed three defects' by at most 0.2%. A mode near a band's edge can count as local in one cell and not in another, and one can be missed if it's weakly localised, above all in a gap, or if it lies mostly on a displaced neighbour. Under 1,000 cm⁻¹ HSE06's values, which come from its forces, are now and then rough. ", "definitions": "A local mode here lies outside the perfect crystal's phonon bands (over 1% above their top, or in a gap and 2.5% clear of them), and has at least 30% of its kinetic energy on the light atoms and their neighbours. The defect's other atoms may have modes of their own, which are given apart, and only where they were calculated and lie over 2% above the bands. The point group is that of the atoms within about 3 Å of the defect, to 0.05 Å. Modes that it makes degenerate are given as one, at their mean, since the cell's shape and its k-points can split them, and can lower the point group too. Wavenumbers are harmonic unless they're called anharmonic, and are for each element's commonest isotope. Whether a mode shows in infrared absorption or Raman scattering isn't calculated. A light atom's force constants and own wavenumbers are with every other atom held, along its three principal axes, and aren't lines of a spectrum. Its quartiles are those of the wavenumbers among which its kinetic energy along that axis is shared once all atoms move. Inside the host's bands these are rough, since they rest mostly on the perfect crystal's force constants, and are no sharp lines. A small v is a vacancy.", "structure_in_r²SCAN": {"shape": "One N lies between the sites, with 3 Si at 1.71 to 1.79 Å. One Sb lies on a 4-fold site of Si, with 4 Si at 2.55 to 2.77 Å. Those two atoms are 4.29 Å apart. Of the host's other atoms, these have drawn apart: Si–Si from 2.36 to 3.12 Å.", "point_group": "Cs", "atoms_Å": {"N#1": "0.000 0.000 0.000", "Si#2": "1.158 -1.150 -0.525", "Si#3": "-0.457 0.464 1.609", "Si#4": "-1.230 1.239 -0.379", "Sb#5": "-2.952 2.958 0.949"}, "largest_force_left_eV/Å": 0.003}, "electrons_in_r²SCAN": {"net_spin_μB": 0, "least_gap_within_one_spin_at_the_k_point_eV": 0.95, "energies_of_other_net_spins_above_it_unrelaxed_with_64_sites_and_one_k_point_eV": {"2 μB": 1.07}}, "top_of_the_host's_phonon_bands_in_r²SCAN": "519 cm⁻¹, from the force constants of a perfect cell of 216 sites.", "local_modes": [{"r²SCAN_wavenumber_cm⁻¹": 1005, "degeneracy": 1, "lies": "94% above the host's phonon bands", "shares_of_its_kinetic_energy": {"N#1": 0.8, "Si#2": 0.09, "Si#3": 0.09, "Si#4": 0.03}, "moves_for_a_longest_of_1": {"N#1": "-0.61 0.61 0.50", "Si#2": "0.16 -0.16 -0.07", "Si#3": "0.05 -0.05 -0.22", "Si#4": "0.09 -0.09 0.05"}, "changes_of_bonds_with_those_moves": {"N#1–Si#2": 1.21, "N#1–Si#3": -1.02, "N#1–Si#4": -0.87}, "direction_of_N#1's_move": "5° from a ⟨111⟩ direction", "isotopes_in_r²SCAN": [{"change": "¹⁵N in place of ¹⁴N at N#1", "wavenumber_cm⁻¹": 978, "shift_cm⁻¹": -27.0}], "by_method_with_64_sites_and_one_k_point_cm⁻¹": {"r²SCAN": 1014, "HSE06": 1032, "PBEsol": 981, "RPBE": 983}, "methods'_range_as_%_of_their_mean": 5.0}, {"r²SCAN_wavenumber_cm⁻¹": 666, "degeneracy": 1, "lies": "28% above the host's phonon bands", "shares_of_its_kinetic_energy": {"N#1": 0.6, "Si#3": 0.26, "Si#2": 0.1, "Si#4": 0.02}, "moves_for_a_longest_of_1": {"N#1": "-0.38 0.38 -0.84", "Si#2": "0.20 -0.20 -0.05", "Si#3": "-0.08 0.07 0.46", "Si#4": "0.09 -0.09 0.05"}, "changes_of_bonds_with_those_moves": {"N#1–Si#2": 0.54, "N#1–Si#3": 1.04, "N#1–Si#4": -0.85}, "direction_of_N#1's_move": "22° from a ⟨111⟩ direction", "isotopes_in_r²SCAN": [{"change": "¹⁵N in place of ¹⁴N at N#1", "wavenumber_cm⁻¹": 653, "shift_cm⁻¹": -13.1}, {"change": "³⁰Si in place of ²⁸Si at Si#3", "wavenumber_cm⁻¹": 660, "shift_cm⁻¹": -5.7}], "by_method_with_64_sites_and_one_k_point_cm⁻¹": {"r²SCAN": 679, "HSE06": 687, "PBEsol": 666, "RPBE": 656}, "methods'_range_as_%_of_their_mean": 4.7}, {"r²SCAN_wavenumber_cm⁻¹": 574, "degeneracy": 1, "lies": "11% above the host's phonon bands", "motion": "It's mostly a motion of other atoms, with under a tenth of its kinetic energy on N#1.", "shares_of_its_kinetic_energy": {"Si#4": 0.49, "Si#3": 0.17, "Si#2": 0.14, "N#1": 0.08}, "moves_for_a_longest_of_1": {"N#1": "0.06 -0.06 0.57", "Si#2": "0.35 -0.36 -0.19", "Si#3": "0.16 -0.16 0.54", "Si#4": "-0.50 0.49 -0.71"}, "changes_of_bonds_with_those_moves": {"N#1–Si#2": 0.63, "N#1–Si#4": 1.04}, "isotopes_in_r²SCAN": [{"change": "¹⁵N in place of ¹⁴N at N#1", "wavenumber_cm⁻¹": 572, "shift_cm⁻¹": -1.8}, {"change": "³⁰Si in place of ²⁸Si at Si#4", "wavenumber_cm⁻¹": 565, "shift_cm⁻¹": -9.5}], "by_method_with_64_sites_and_one_k_point_cm⁻¹": {"r²SCAN": 577, "HSE06": 588, "PBEsol": 558, "RPBE": 562}, "methods'_range_as_%_of_their_mean": 5.1}], "light_atoms_in_r²SCAN": [{"atom": "N#1", "neighbours_Å": {"Si#2": 1.714, "Si#3": 1.736, "Si#4": 1.786}, "principal_axes": [{"axis": "-0.62 0.61 0.49", "force_constant_eV/Å²": 42.5, "own_wavenumber_cm⁻¹": 908, "quartiles_cm⁻¹": [1000, 1000, 1000]}, {"axis": "0.35 -0.35 0.87", "force_constant_eV/Å²": 16.3, "own_wavenumber_cm⁻¹": 562, "quartiles_cm⁻¹": [370, 670, 670]}, {"axis": "0.71 0.71 0.00", "force_constant_eV/Å²": 3.08, "own_wavenumber_cm⁻¹": 245, "quartiles_cm⁻¹": [180, 260, 260]}]}], "bonds_by_method_with_64_sites_and_one_k_point_Å": {"mean from N#1 to Si#2 and Si#3": {"r²SCAN": 1.72, "HSE06": 1.717, "PBEsol": 1.732, "RPBE": 1.734}}, "host_crystal": {"primitive_cell_Å": ["0.0000 2.7221 -2.7221", "-2.7221 -2.7221 0.0000", "0.0000 2.7221 2.7221"], "supercell_matrices": {"216 sites": [[-3, -6, -3], [-3, 0, 3], [-3, 0, -3]], "64 sites": [[-2, -4, -2], [-2, 0, 2], [-2, 0, -2]]}}, "run_times": ["r²SCAN relaxation, force constants and local modes, in VASP, in the main cell (217 atoms): 2,914 s on 32 vCPUs (Intel Xeon).", "r²SCAN relaxation and displacements, in VASP, in the small cell (65 atoms): 468 s on 16 vCPUs (AMD EPYC).", "HSE06 relaxation and displacements, in VASP, in the small cell (65 atoms): 1,183 s on 16 vCPUs (AMD EPYC).", "PBEsol relaxation and displacements, in VASP, in the small cell (65 atoms): 203 s on 16 vCPUs (AMD EPYC).", "RPBE relaxation and displacements, in VASP, in the small cell (65 atoms): 108 s on 16 vCPUs (Intel Xeon).", "r²SCAN single point at another spin, in VASP, in the small cell (65 atoms): 64 s on 16 vCPUs (AMD EPYC)."]}